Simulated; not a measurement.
{"material": "Pca2₁ ZrO₂(100) on R-3 BaSnF₆(10-10)", "family": "junctions of semiconductors and insulators", "design": {"substrate": "BaSnF6", "film": "ZrO2 Pca2_1", "fit": 1}, "method": "One abrupt interface between two stoichiometric slabs in vacuum, at 0 K, with the film strained to the substrate. Indices are on the axes of each space group's standard setting. Each crystal was relaxed beforehand in r²SCAN+rVV10 in VASP. The learned potential PET-MAD ranked its faces and endings, and with D3 chose the arrangement, and but for magnetic metals and some other magnets set the film's thinning and inner displacements and each slab's far face, which DFT holds as they are. r²SCAN+rVV10 in our DFT code (PAW, 480 eV, dipole correction) relaxed up to 6 Å on each side of the interface, and the same atoms of each slab alone, for up to three pairs of endings. The values are those of the pair with the highest work of separation less the cost of its two cuts, which is the potential's less what the bare slabs gain in DFT. Band edges are those of the unstrained bulk crystals in HSE06, plus any spin–orbit shift from r²SCAN in VASP, lined up by the atoms' potentials in each slab's middle, and followed to the interface along any field there.", "check_against_measurements": {"summary": "The valence offsets were compared with published measurements on 103 pairs, whatever face was measured, and the conduction offsets on 40, many of them derived from measured gaps. They were 0.91 and 0.93 eV off (root mean square). Half of the valence offsets were within 0.38 eV, but 19 missed by over 1 eV, and the worst by 3.9 eV. Sorted afterwards, those with a face that is said to be made neutral by a partly filled plane, or with a warning of a field, did no better than predicting no change, and those with a gap of over 6 eV were about 1.2 eV off. The work and the dipole are unchecked. About a fifth of the library was added after this comparison: most of its magnets, ordered alloys and semimetals, every crystal of over 24 atoms, and those with Pr, Nd or a noble gas.", "properties": {"valence offset": {"bar": "missed, with a mean error in a change of 0.92 eV, against a bar of 0.35 and 1.76 for predicting no change", "least_change_taken_as_resolved": "0.95 eV"}, "conduction offset": {"bar": "missed, with a mean error in a change of 0.70 eV, against a bar of 0.35 and 1.42 for predicting no change", "least_change_taken_as_resolved": "0.95 eV"}}}, "warnings": ["Nothing tests how far the two crystals would react in time, or whether this interface could be grown. Other faces, endings or oxygen contents can give very different values."], "caution": "Some of these results are doubtful; see the notes after them.", "substrate": {"formula": "BaSnF6", "space_group": "R-3", "lattice_lengths_A": [7.32, 7.32, 7.318], "face": "(10-10)", "cells_in_the_ending": 1, "outer_planes_before_relaxing": "F, F at 0.4 Å, F at 1.1 Å, BaSn at 1.5 Å (the cut goes through a plane of F₂, and leaves it partly filled, with F)", "on_the_relaxed_bare_face": "each element's outermost atom lies at a depth of 0.0 Å for F, 1.4 Å for Sn and 1.6 Å for Ba", "hse06_gap_eV": 7.75, "r2scan_rvv10_gap_without_spin_orbit_coupling_eV": 6.27, "spin_orbit_coupling_included": true, "bare_ionisation_energy_eV": 11.16, "bare_electron_affinity_eV": 3.41}, "film": {"formula": "ZrO2", "space_group": "Pca2_1", "lattice_lengths_A": [5.272, 5.064, 5.085], "face": "(100)", "cells_in_the_ending": 1, "outer_planes_before_relaxing": "O, O at 0.5 Å, Zr at 1.1 Å, Zr at 1.4 Å (the cut goes through a plane of O₂, and leaves it partly filled, with O)", "on_the_relaxed_bare_face": "each element's outermost atom lies at a depth of 0.0 Å for O and 0.9 Å for Zr", "note": "The lattice lengths are the unstrained crystal's, and the bare levels the strained film's.", "hse06_gap_eV": 5.5, "r2scan_rvv10_gap_without_spin_orbit_coupling_eV": 4.39, "spin_orbit_coupling_included": true, "bare_ionisation_energy_eV": 8.57, "bare_electron_affinity_eV": 3.07}, "fit": "2 cells of ZrO₂(100) on 1 of BaSnF₆(10-10), with [011] along [0001], in 53.6 Å² and 156 atoms; the film is strained by +2.2% and +1.8% in the plane and −1.2% along its normal", "values": {"valence_offset_eV": 3.19, "conduction_offset_eV": 0.94, "work_of_separation_J_per_m2": 1.19, "shortest_distance_across_A": 2.04, "interface_dipole_eV": 0.6, "alignment": "staggered (type II), with the lower conduction edge in BaSnF₆ and the higher valence edge in ZrO₂"}, "standard_errors": {}, "definitions": {"valence_offset_eV": "The film's valence edge less the substrate's.", "conduction_offset_eV": "The film's conduction edge less the substrate's.", "work_of_separation_J_per_m2": "The energy to part the interface into two relaxed slabs, with the film still strained.", "shortest_distance_across_A": "The shortest distance between an atom of the substrate and one of the film.", "interface_dipole_eV": "How far joining raises the film's levels against the substrate's, from where a common vacuum level puts them."}, "search": ["the learned potential PET-MAD, with D3's dispersion, relaxed 64 placings, and has a work of separation of 1.21 J/m² for this one", "BaSnF₆ ends, before relaxing and in one cell of its face, in F, F at 0.4 Å, F at 1.1 Å, BaSn at 1.5 Å (the cut goes through a plane of F₂, and leaves it partly filled, with F)", "ZrO₂ ends, before relaxing and in one cell of its face, in O, O at 0.5 Å, Zr at 1.1 Å, Zr at 1.4 Å (the cut goes through a plane of O₂, and leaves it partly filled, with O)"], "other_endings": [], "bonding": "shortest distance across 2.04 Å (O–Sn, the film's atom first); contacts within 1.17 times their covalent radii and 0.7 Å of both atoms' shortest: O–Sn 3.7 per nm² at 2.04–2.08 Å, Zr–F 9.3 per nm² at 2.06–2.57 Å, O–Ba 1.9 per nm² at 2.70 Å", "structure": {"cell_A": [[7.318, 0.0, 0.0], [0.0, 7.32, 0.0], [0.0, 0.0, 51.84]], "symbols": "F F F Ba Sn F F F F F F Ba Sn F F F F F F Ba Sn F F F F F F Ba Sn F F F F F F Ba Sn F F F F F F Ba Sn F F F F F F Ba Sn F F F F F F Ba Sn F F F F F F Ba Sn F F F O O Zr Zr O O O O Zr Zr O O O O Zr Zr O O O O Zr Zr O O O O Zr Zr O O O O Zr Zr O O O O Zr Zr O O O O Zr Zr O O O O Zr Zr O O O O Zr Zr O O O O Zr Zr O O O O Zr Zr O O O O Zr Zr O O O O Zr Zr O O", "substrate_atoms": 72, "positions_from_the_learned_potential_A": [[4.75, 7.03, 6.75], [0.14, 1.07, 7.1], [0.07, 5.91, 7.82], [2.41, 7.28, 8.33], [6.12, 0.06, 8.12], [4.87, 1.55, 8.6], [7.18, 3.29, 8.93], [2.46, 4.73, 9.15], [4.92, 6.19, 9.23], [7.25, 0.45, 9.72], [2.41, 2.18, 9.8], [4.91, 3.66, 10.37], [1.2, 3.68, 10.29], [0.05, 5.21, 10.78], [2.44, 6.92, 10.99], [4.85, 1.09, 11.38], [0.04, 2.61, 11.5], [2.48, 4.05, 11.75], [4.88, 5.83, 12.08], [7.3, 0.03, 12.44], [3.65, 0.0, 12.5], [2.43, 1.5, 12.88], [4.87, 3.24, 13.11], [0.01, 4.75, 13.5], [2.43, 6.23, 13.6], [4.89, 0.42, 13.99], [0.01, 2.16, 14.22], [2.44, 3.66, 14.6], [6.1, 3.66, 14.6], [4.87, 5.16, 14.99], [7.31, 6.9, 15.22], [2.45, 1.09, 15.61], [4.87, 2.57, 15.71], [0.01, 4.08, 16.1], [2.45, 5.82, 16.33], [4.88, 0.0, 16.72], [1.22, 0.0, 16.72], [7.31, 1.5, 17.11], [2.43, 3.24, 17.34], [4.89, 4.75, 17.72], [7.31, 6.23, 17.82], [2.45, 0.42, 18.21], [4.89, 2.16, 18.44], [7.32, 3.66, 18.83], [3.66, 3.66, 18.83], [2.43, 5.16, 19.22], [4.87, 6.9, 19.45], [0.01, 1.09, 19.84], [2.43, 2.57, 19.94], [4.89, 4.08, 20.33], [0.04, 5.82, 20.56], [2.46, 7.31, 20.92], [6.11, 7.3, 20.92], [4.89, 1.46, 21.43], [0.01, 3.3, 21.64], [2.48, 4.75, 22.01], [4.93, 6.22, 22.07], [0.06, 0.45, 22.38], [2.35, 2.06, 22.75], [4.84, 3.64, 23.12], [1.25, 3.67, 23.14], [0.13, 5.23, 23.54], [2.63, 6.79, 24.49], [4.87, 0.95, 24.99], [7.21, 2.69, 24.22], [2.54, 3.98, 24.57], [4.99, 5.58, 24.8], [0.15, 0.18, 25.0], [3.91, 6.79, 26.0], [2.1, 1.69, 26.2], [1.78, 6.58, 26.95], [5.87, 6.6, 26.87], [5.64, 3.07, 45.09], [2.1, 3.01, 44.92], [2.03, 4.96, 44.16], [2.02, 1.21, 44.03], [0.25, 4.56, 43.33], [3.78, 4.85, 43.11], [1.95, 6.65, 42.53], [2.12, 2.65, 42.23], [0.14, 3.02, 41.61], [3.9, 3.08, 41.34], [0.74, 4.77, 40.73], [0.31, 1.33, 40.35], [5.81, 3.16, 39.99], [2.63, 2.92, 39.56], [2.06, 4.95, 39.01], [1.95, 1.18, 38.7], [0.32, 4.27, 38.15], [3.72, 4.76, 37.66], [1.89, 6.59, 37.45], [2.15, 2.44, 36.96], [0.12, 3.01, 36.41], [3.89, 3.12, 36.1], [0.8, 4.75, 35.54], [0.32, 1.34, 35.05], [5.8, 3.17, 34.84], [2.63, 2.92, 34.35], [2.06, 4.95, 33.8], [1.95, 1.18, 33.49], [0.32, 4.27, 32.94], [3.72, 4.73, 32.49], [1.92, 6.58, 32.21], [2.12, 2.48, 31.73], [0.14, 3.01, 31.18], [3.86, 3.11, 30.83], [0.66, 4.76, 30.29], [0.2, 1.32, 29.96], [5.61, 3.12, 29.35], [2.44, 2.98, 29.0], [1.96, 4.97, 28.48], [1.8, 1.25, 28.18], [0.18, 4.59, 27.67], [3.83, 5.13, 27.27], [1.98, 6.73, 45.09], [5.76, 6.67, 44.92], [5.68, 1.3, 44.16], [5.68, 4.87, 44.03], [3.91, 0.9, 43.33], [0.12, 1.19, 43.11], [5.61, 2.99, 42.53], [5.78, 6.31, 42.23], [3.8, 6.68, 41.61], [0.24, 6.74, 41.34], [4.4, 1.11, 40.73], [3.97, 4.99, 40.35], [2.15, 6.82, 39.99], [6.29, 6.58, 39.56], [5.72, 1.29, 39.01], [5.61, 4.84, 38.7], [3.98, 0.61, 38.15], [0.06, 1.1, 37.66], [5.55, 2.93, 37.45], [5.8, 6.1, 36.96], [3.78, 6.67, 36.41], [0.23, 6.78, 36.1], [4.46, 1.09, 35.54], [3.98, 5.0, 35.05], [2.14, 6.83, 34.84], [6.29, 6.58, 34.35], [5.72, 1.29, 33.8], [5.61, 4.84, 33.49], [3.98, 0.61, 32.94], [0.08, 1.09, 32.51], [5.56, 2.94, 32.14], [5.78, 6.14, 31.82], [3.81, 6.65, 31.17], [0.24, 6.79, 30.93], [4.27, 1.11, 30.31], [3.86, 4.98, 29.9], [1.99, 6.84, 29.5], [6.07, 6.59, 29.36], [5.68, 1.14, 28.58], [5.64, 4.93, 28.33], [3.9, 0.72, 27.62], [7.24, 1.41, 27.42]], "relaxed_positions_A": [[4.75, 7.03, 6.75], [0.14, 1.07, 7.1], [0.07, 5.91, 7.82], [2.41, 7.28, 8.33], [6.12, 0.06, 8.12], [4.87, 1.55, 8.6], [7.18, 3.29, 8.93], [2.46, 4.73, 9.15], [4.92, 6.19, 9.23], [7.25, 0.45, 9.72], [2.41, 2.18, 9.8], [4.91, 3.66, 10.37], [1.2, 3.68, 10.29], [0.05, 5.21, 10.78], [2.44, 6.92, 10.99], [4.85, 1.09, 11.38], [0.04, 2.61, 11.5], [2.48, 4.05, 11.75], [4.88, 5.83, 12.08], [7.3, 0.03, 12.44], [3.65, 0.0, 12.5], [2.43, 1.5, 12.88], [4.87, 3.24, 13.11], [0.01, 4.75, 13.5], [2.43, 6.23, 13.6], [4.89, 0.42, 13.99], [0.01, 2.16, 14.22], [2.44, 3.66, 14.6], [6.1, 3.66, 14.6], [4.87, 5.16, 14.99], [7.31, 6.9, 15.22], [2.45, 1.09, 15.61], [4.87, 2.57, 15.71], [0.01, 4.08, 16.1], [2.45, 5.82, 16.33], [4.88, 0.0, 16.72], [1.22, 0.0, 16.72], [7.31, 1.5, 17.11], [2.43, 3.24, 17.34], [4.89, 4.75, 17.72], [7.31, 6.23, 17.82], [2.45, 0.42, 18.21], [4.89, 2.16, 18.44], [7.32, 3.66, 18.83], [3.66, 3.66, 18.83], [2.43, 5.16, 19.22], [4.87, 6.9, 19.45], [0.01, 1.09, 19.84], [2.43, 2.57, 19.94], [4.89, 4.08, 20.33], [0.04, 5.82, 20.54], [2.47, 7.31, 20.97], [6.12, 7.3, 20.92], [4.89, 1.45, 21.42], [0.01, 3.29, 21.6], [2.47, 4.76, 21.99], [4.92, 6.21, 22.04], [0.07, 0.45, 22.36], [2.35, 2.09, 22.72], [4.83, 3.64, 23.13], [1.23, 3.68, 23.11], [0.09, 5.24, 23.48], [2.62, 6.8, 24.46], [4.85, 0.94, 24.96], [7.19, 2.7, 24.18], [2.5, 4.0, 24.55], [4.95, 5.59, 24.75], [0.14, 0.19, 25.0], [3.89, 6.79, 25.98], [2.1, 1.67, 26.16], [1.79, 6.59, 26.92], [5.86, 6.6, 26.83], [5.63, 3.07, 45.07], [2.09, 3.01, 44.9], [2.02, 4.97, 44.14], [2.02, 1.21, 44.01], [0.25, 4.57, 43.31], [3.78, 4.85, 43.09], [1.95, 6.65, 42.51], [2.12, 2.66, 42.21], [0.13, 3.03, 41.58], [3.89, 3.08, 41.32], [0.73, 4.78, 40.71], [0.3, 1.34, 40.33], [5.8, 3.17, 39.97], [2.62, 2.93, 39.54], [2.06, 4.95, 38.99], [1.94, 1.18, 38.68], [0.31, 4.28, 38.13], [3.71, 4.76, 37.64], [1.88, 6.6, 37.43], [2.14, 2.45, 36.94], [0.12, 3.01, 36.39], [3.89, 3.12, 36.08], [0.79, 4.76, 35.52], [0.31, 1.35, 35.03], [5.8, 3.18, 34.82], [2.62, 2.93, 34.33], [2.06, 4.95, 33.78], [1.94, 1.18, 33.47], [0.31, 4.28, 32.92], [3.72, 4.74, 32.46], [1.91, 6.59, 32.18], [2.11, 2.48, 31.7], [0.14, 3.02, 31.16], [3.86, 3.12, 30.82], [0.67, 4.77, 30.27], [0.19, 1.34, 29.93], [5.6, 3.14, 29.33], [2.44, 2.99, 28.97], [1.96, 4.97, 28.47], [1.8, 1.26, 28.15], [0.17, 4.59, 27.65], [3.82, 5.13, 27.24], [1.97, 6.73, 45.07], [5.75, 6.67, 44.9], [5.68, 1.31, 44.14], [5.68, 4.87, 44.01], [3.91, 0.91, 43.31], [0.12, 1.19, 43.09], [5.61, 2.99, 42.51], [5.77, 6.32, 42.21], [3.79, 6.69, 41.58], [0.23, 6.74, 41.32], [4.39, 1.12, 40.71], [3.96, 5.0, 40.33], [2.14, 6.83, 39.97], [6.28, 6.59, 39.54], [5.72, 1.29, 38.99], [5.6, 4.84, 38.68], [3.97, 0.62, 38.13], [0.05, 1.1, 37.64], [5.54, 2.94, 37.43], [5.8, 6.11, 36.94], [3.77, 6.67, 36.39], [0.23, 6.78, 36.08], [4.45, 1.1, 35.52], [3.97, 5.01, 35.03], [2.14, 6.84, 34.82], [6.28, 6.59, 34.33], [5.72, 1.29, 33.78], [5.6, 4.84, 33.47], [3.97, 0.62, 32.92], [0.07, 1.1, 32.48], [5.55, 2.95, 32.11], [5.78, 6.14, 31.79], [3.79, 6.66, 31.15], [0.23, 6.8, 30.91], [4.27, 1.12, 30.29], [3.85, 4.99, 29.87], [1.98, 6.86, 29.47], [6.08, 6.6, 29.32], [5.68, 1.16, 28.56], [5.64, 4.94, 28.31], [3.9, 0.72, 27.6], [7.24, 1.41, 27.39]], "largest_force_eV_per_A": 0.023}, "notes_on_the_results": {"warnings": ["BaSnF₆'s bare levels, and so the dipole, are those of its partly filled plane, and may be far from a real surface's. So may the line-up, where the crystals hardly bond.", "ZrO₂'s bare levels, and so the dipole, are those of its partly filled plane, and may be far from a real surface's. So may the line-up, where the crystals hardly bond.", "The joined cell has rearranged, moving an atom of F in BaSnF₆ by 1.5 Å, and another search could end elsewhere.", "The crystals have begun to react or mix, and the values include that. These atoms have lost at least half of their shortest bonds to their own crystal, and are bonded to the other: 1 F of BaSnF₆ (from Sn to Zr)."]}, "run_times": ["structure search with the learned potential PET-MAD and D3 (156 atoms): 666 s on 16 vCPUs (AMD EPYC).", "r²SCAN+rVV10 potentials and edges of a bulk crystal in our DFT code, 2 runs (8 to 12 atoms): 6 to 8 s each on 16 vCPUs (AMD EPYC, Intel Xeon).", "HSE06 band edges of a bulk crystal in our DFT code, 2 runs (8 to 12 atoms): 8 s each on 16 vCPUs (AMD EPYC).", "r²SCAN+rVV10 relaxation of a slab in our DFT code, 3 runs (72 to 156 atoms): 45 to 342 s each on 16 vCPUs (Intel Xeon).", "r²SCAN+rVV10 single point of a slab in our DFT code, 3 runs (72 to 156 atoms): 65 to 325 s each on 16 vCPUs (Intel Xeon)."]}